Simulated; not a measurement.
{"material": "P4₂/mnm Bi₂MgO₆(100) on P4₂/mnm SnO₂(100)", "family": "junctions of semiconductors and insulators", "design": {"substrate": "SnO2", "film": "Bi2MgO6", "fit": 1}, "method": "One abrupt interface between two stoichiometric slabs in vacuum, at 0 K, with the film strained to the substrate. Indices are on the axes of each space group's standard setting. Each crystal was relaxed beforehand in r²SCAN+rVV10 in VASP. The learned potential PET-MAD ranked its faces and endings, and with D3 chose the arrangement, and but for magnetic metals and some other magnets set the film's thinning and inner displacements and each slab's far face, which DFT holds as they are. r²SCAN+rVV10 in our DFT code (PAW, 480 eV, dipole correction) relaxed up to 6 Å on each side of the interface, and the same atoms of each slab alone, for up to three pairs of endings. The values are those of the pair with the highest work of separation less the cost of its two cuts, which is the potential's less what the bare slabs gain in DFT. Band edges are those of the unstrained bulk crystals in HSE06, plus any spin–orbit shift from r²SCAN in VASP, lined up by the atoms' potentials in each slab's middle, and followed to the interface along any field there.", "check_against_measurements": {"summary": "The valence offsets were compared with published measurements on 103 pairs, whatever face was measured, and the conduction offsets on 40, many of them derived from measured gaps. They were 0.91 and 0.93 eV off (root mean square). Half of the valence offsets were within 0.38 eV, but 19 missed by over 1 eV, and the worst by 3.9 eV. Sorted afterwards, those with a face that is said to be made neutral by a partly filled plane, or with a warning of a field, did no better than predicting no change, and those with a gap of over 6 eV were about 1.2 eV off. The work and the dipole are unchecked. About a fifth of the library was added after this comparison: most of its magnets, ordered alloys and semimetals, every crystal of over 24 atoms, and those with Pr, Nd or a noble gas.", "properties": {"valence offset": {"bar": "missed, with a mean error in a change of 0.92 eV, against a bar of 0.35 and 1.76 for predicting no change", "least_change_taken_as_resolved": "0.95 eV"}, "conduction offset": {"bar": "missed, with a mean error in a change of 0.70 eV, against a bar of 0.35 and 1.42 for predicting no change", "least_change_taken_as_resolved": "0.95 eV"}}}, "warnings": ["Spin–orbit coupling may close or invert Bi₂MgO₆'s gap, which these edges don't allow for, so they may be out by a few tenths of an eV.", "Nothing tests how far the two crystals would react in time, or whether this interface could be grown. Other faces, endings or oxygen contents can give very different values."], "substrate": {"formula": "SnO2", "space_group": "P4_2/mnm", "lattice_lengths_A": [4.752, 4.752, 3.205], "face": "(100)", "cells_in_the_ending": 1, "outer_planes_before_relaxing": "O, Sn at 0.9 Å, O at 1.8 Å, O at 2.4 Å", "on_the_relaxed_bare_face": "each element's outermost atom lies at a depth of 0.0 Å for O and 1.0 Å for Sn", "hse06_gap_eV": 2.85, "r2scan_rvv10_gap_without_spin_orbit_coupling_eV": 1.75, "spin_orbit_coupling_included": true, "bare_ionisation_energy_eV": 9.29, "bare_electron_affinity_eV": 6.43}, "film": {"formula": "Bi2MgO6", "space_group": "P4_2/mnm", "lattice_lengths_A": [4.826, 4.826, 9.764], "face": "(100)", "cells_in_the_ending": 1, "outer_planes_before_relaxing": "O₃, Bi₂Mg at 1.0 Å, O₃ at 1.9 Å, O₃ at 2.4 Å", "on_the_relaxed_bare_face": "each element's outermost atom lies at a depth of 0.0 Å for O, 1.1 Å for Bi and 1.1 Å for Mg", "note": "The lattice lengths are the unstrained crystal's, and the bare levels the strained film's.", "hse06_gap_eV": 1.07, "r2scan_rvv10_gap_without_spin_orbit_coupling_eV": 0.1, "spin_orbit_coupling_included": true, "bare_ionisation_energy_eV": 8.97, "bare_electron_affinity_eV": 7.9}, "fit": "1 cell of Bi₂MgO₆(100) on 3 of SnO₂(100), with [010] along [010], in 45.7 Å² and 162 atoms; the film is strained by −1.5% and −1.5% in the plane and +2.1% along its normal", "values": {"valence_offset_eV": -0.04, "conduction_offset_eV": -1.82, "work_of_separation_J_per_m2": 2.95, "shortest_distance_across_A": 2.03, "interface_dipole_eV": -0.36, "alignment": "between types I and II, as the two valence edges are nearly level"}, "standard_errors": {}, "definitions": {"valence_offset_eV": "The film's valence edge less the substrate's.", "conduction_offset_eV": "The film's conduction edge less the substrate's.", "work_of_separation_J_per_m2": "The energy to part the interface into two relaxed slabs, with the film still strained.", "shortest_distance_across_A": "The shortest distance between an atom of the substrate and one of the film.", "interface_dipole_eV": "How far joining raises the film's levels against the substrate's, from where a common vacuum level puts them."}, "search": ["the learned potential PET-MAD, with D3's dispersion, relaxed 32 placings of 2 pairs of endings, and has a work of separation of 2.85 J/m² for this one", "SnO₂ ends, before relaxing and in one cell of its face, in O, Sn at 0.9 Å, O at 1.8 Å, O at 2.4 Å", "Bi₂MgO₆ ends, before relaxing and in one cell of its face, in O₃, Bi₂Mg at 1.0 Å, O₃ at 1.9 Å, O₃ at 2.4 Å"], "other_endings": [], "bonding": "shortest distance across 2.03 Å (Mg–O, the film's atom first); contacts within 1.17 times their covalent radii and 0.7 Å of both atoms' shortest: Mg–O 2.2 per nm² at 2.03 Å, O–Sn 6.6 per nm² at 2.05–2.07 Å, Bi–O 4.4 per nm² at 2.12 Å", "structure": {"cell_A": [[0.0, 4.752, 0.0], [-9.614, 0.0, 0.0], [0.0, 0.0, 57.6]], "symbols": "O Sn O O Sn O O Sn O O Sn O O Sn O O Sn O O Sn O O Sn O O Sn O O Sn O O Sn O O Sn O O Sn O O Sn O O Sn O O Sn O O Sn O O Sn O O Sn O O Sn O O Sn O O Sn O O Sn O O Sn O O O O Bi Bi Mg O O O O O O Bi Bi Mg O O O O O O Bi Bi Mg O O O O O O Bi Bi Mg O O O O O O Bi Bi Mg O O O O O O Bi Bi Mg O O O O O O Bi Bi Mg O O O O O O Bi Bi Mg O O O O O O Bi Bi Mg O O O O O O Bi Bi Mg O O O", "substrate_atoms": 72, "positions_from_the_learned_potential_A": [[-6.41, 1.73, 7.13], [-4.81, 2.32, 8.16], [-6.41, 3.43, 9.02], [-4.81, 0.97, 9.68], [-6.41, 0.01, 10.56], [-4.81, 3.82, 11.47], [-6.41, 1.45, 12.02], [-4.81, 2.38, 12.93], [-6.41, 3.3, 13.86], [-4.81, 0.92, 14.39], [-6.41, 0.0, 15.31], [-4.81, 3.83, 16.23], [-6.41, 1.45, 16.76], [-4.81, 2.38, 17.69], [-6.41, 3.3, 18.61], [-4.81, 0.92, 19.14], [-6.41, 0.0, 20.06], [-4.8, 3.82, 20.97], [-6.41, 1.46, 21.5], [-4.82, 2.37, 22.43], [-6.4, 3.32, 23.33], [-4.82, 0.92, 23.89], [-6.45, 4.75, 24.83], [-4.8, 3.83, 25.71], [-3.21, 1.73, 7.13], [-1.6, 2.32, 8.16], [-3.2, 3.43, 9.02], [-1.6, 0.97, 9.68], [-3.21, 0.01, 10.56], [-1.6, 3.82, 11.47], [-3.2, 1.45, 12.02], [-1.6, 2.38, 12.93], [-3.2, 3.3, 13.86], [-1.6, 0.92, 14.39], [-3.2, 0.0, 15.31], [-1.6, 3.83, 16.23], [-3.2, 1.45, 16.76], [-1.6, 2.38, 17.69], [-3.2, 3.3, 18.61], [-1.6, 0.92, 19.14], [-3.2, 0.0, 20.06], [-1.6, 3.83, 20.97], [-3.21, 1.45, 21.51], [-1.59, 2.37, 22.43], [-3.2, 3.29, 23.33], [-1.59, 0.92, 23.89], [-3.21, 4.74, 24.75], [-1.61, 3.83, 25.71], [-0.0, 1.73, 7.13], [-8.01, 2.32, 8.16], [-9.61, 3.43, 9.02], [-8.01, 0.97, 9.68], [-0.0, 0.01, 10.56], [-8.01, 3.82, 11.47], [-9.61, 1.45, 12.02], [-8.01, 2.38, 12.93], [0.0, 3.3, 13.86], [-8.01, 0.92, 14.39], [0.0, 0.0, 15.31], [-8.01, 3.83, 16.23], [0.0, 1.45, 16.76], [-8.01, 2.38, 17.69], [0.0, 3.3, 18.61], [-8.01, 0.92, 19.14], [0.0, 0.0, 20.06], [-8.01, 3.83, 20.97], [-9.61, 1.46, 21.5], [-8.01, 2.39, 22.44], [-0.01, 3.32, 23.33], [-8.01, 0.95, 23.87], [-9.58, 4.75, 24.83], [-8.01, 3.83, 25.69], [-8.01, 3.92, 50.47], [-1.58, 4.05, 50.45], [-4.83, 4.04, 50.44], [-6.38, 4.68, 49.4], [-0.04, 4.68, 49.39], [-3.21, 4.7, 49.41], [-4.8, 1.09, 48.55], [-1.61, 1.09, 48.55], [-8.01, 1.11, 48.64], [-3.2, 3.41, 47.84], [-9.57, 3.38, 47.8], [-6.46, 3.38, 47.8], [-1.6, 2.38, 46.92], [-4.81, 2.39, 46.92], [-8.02, 2.38, 46.92], [-6.44, 1.42, 46.03], [-9.59, 1.41, 46.03], [-3.21, 1.4, 45.99], [-8.01, 3.78, 45.4], [-1.62, 3.81, 45.39], [-4.79, 3.8, 45.39], [-6.4, 0.0, 44.47], [-0.01, 0.0, 44.46], [-3.21, 0.0, 44.47], [-4.79, 0.91, 43.51], [-1.63, 0.94, 43.53], [-8.02, 0.95, 43.5], [-3.21, 3.33, 42.97], [-9.6, 3.29, 42.95], [-6.43, 3.32, 42.93], [-1.59, 2.38, 42.0], [-4.82, 2.38, 42.01], [-8.01, 2.38, 42.0], [-6.43, 1.47, 41.05], [-9.6, 1.44, 41.07], [-3.2, 1.43, 41.03], [-8.01, 3.81, 40.5], [-1.62, 3.84, 40.49], [-4.79, 3.82, 40.47], [-6.4, 0.0, 39.54], [-0.01, 0.0, 39.54], [-3.21, 0.0, 39.54], [-4.79, 0.91, 38.59], [-1.63, 0.94, 38.61], [-8.02, 0.95, 38.57], [-3.21, 3.33, 38.04], [-9.6, 3.29, 38.03], [-6.43, 3.32, 38.01], [-1.59, 2.38, 37.07], [-4.82, 2.38, 37.08], [-8.01, 2.38, 37.08], [-6.43, 1.47, 36.13], [-9.6, 1.44, 36.15], [-3.2, 1.43, 36.11], [-8.01, 3.81, 35.58], [-1.62, 3.84, 35.56], [-4.79, 3.82, 35.54], [-6.4, 0.0, 34.62], [-0.01, 0.0, 34.61], [-3.21, 0.0, 34.61], [-4.79, 0.91, 33.66], [-1.63, 0.94, 33.68], [-8.02, 0.95, 33.65], [-3.21, 3.33, 33.12], [-9.6, 3.29, 33.1], [-6.43, 3.32, 33.08], [-1.59, 2.38, 32.15], [-4.82, 2.38, 32.15], [-8.01, 2.38, 32.15], [-6.43, 1.44, 31.22], [-9.6, 1.44, 31.22], [-3.21, 1.41, 31.2], [-8.02, 3.79, 30.63], [-1.62, 3.8, 30.59], [-4.79, 3.8, 30.59], [-6.41, 0.01, 29.7], [-0.0, 0.01, 29.69], [-3.21, 4.74, 29.7], [-4.77, 0.93, 28.76], [-1.64, 0.93, 28.76], [-8.01, 0.99, 28.74], [-3.2, 3.32, 28.13], [-9.58, 3.33, 28.15], [-6.44, 3.33, 28.15], [-1.55, 2.37, 27.25], [-4.86, 2.36, 27.25], [-8.01, 2.41, 27.15], [-6.41, 1.43, 26.29], [-9.61, 1.43, 26.3], [-3.2, 1.41, 26.26]], "relaxed_positions_A": [[-6.41, 1.73, 7.13], [-4.81, 2.32, 8.16], [-6.41, 3.43, 9.02], [-4.81, 0.97, 9.68], [-6.41, 0.01, 10.56], [-4.81, 3.82, 11.47], [-6.41, 1.45, 12.02], [-4.81, 2.38, 12.93], [-6.41, 3.3, 13.86], [-4.81, 0.92, 14.39], [-6.41, 0.0, 15.31], [-4.81, 3.83, 16.23], [-6.41, 1.45, 16.76], [-4.81, 2.38, 17.69], [-6.41, 3.3, 18.61], [-4.81, 0.92, 19.14], [-6.41, 0.0, 20.06], [-4.8, 3.83, 20.98], [-6.41, 1.46, 21.51], [-4.82, 2.37, 22.42], [-6.4, 3.32, 23.34], [-4.82, 0.92, 23.89], [-6.45, 4.75, 24.83], [-4.79, 3.83, 25.72], [-3.21, 1.73, 7.13], [-1.6, 2.32, 8.16], [-3.2, 3.43, 9.02], [-1.6, 0.97, 9.68], [-3.21, 0.01, 10.56], [-1.6, 3.82, 11.47], [-3.2, 1.45, 12.02], [-1.6, 2.38, 12.93], [-3.2, 3.3, 13.86], [-1.6, 0.92, 14.39], [-3.2, 0.0, 15.31], [-1.6, 3.83, 16.23], [-3.2, 1.45, 16.76], [-1.6, 2.38, 17.69], [-3.2, 3.3, 18.61], [-1.6, 0.92, 19.14], [-3.2, 0.0, 20.06], [-1.61, 3.83, 20.98], [-3.2, 1.44, 21.52], [-1.59, 2.37, 22.42], [-3.2, 3.28, 23.34], [-1.59, 0.92, 23.9], [-3.21, 4.74, 24.74], [-1.62, 3.83, 25.72], [-0.0, 1.73, 7.13], [-8.01, 2.32, 8.16], [-9.61, 3.43, 9.02], [-8.01, 0.97, 9.68], [-0.0, 0.01, 10.56], [-8.01, 3.82, 11.47], [-9.61, 1.45, 12.02], [-8.01, 2.38, 12.93], [0.0, 3.3, 13.86], [-8.01, 0.92, 14.39], [0.0, 0.0, 15.31], [-8.01, 3.83, 16.23], [0.0, 1.45, 16.76], [-8.01, 2.38, 17.69], [0.0, 3.3, 18.61], [-8.01, 0.92, 19.14], [0.0, 0.0, 20.06], [-8.01, 3.83, 20.98], [-9.61, 1.46, 21.51], [-8.01, 2.4, 22.44], [-0.01, 3.32, 23.34], [-8.01, 0.95, 23.87], [-9.58, 4.75, 24.83], [-8.01, 3.84, 25.71], [-8.01, 3.92, 50.46], [-1.58, 4.05, 50.44], [-4.83, 4.04, 50.43], [-6.38, 4.68, 49.38], [-0.03, 4.68, 49.38], [-3.21, 4.7, 49.39], [-4.8, 1.09, 48.54], [-1.61, 1.09, 48.53], [-8.01, 1.11, 48.63], [-3.2, 3.41, 47.83], [-9.57, 3.38, 47.79], [-6.46, 3.38, 47.79], [-1.6, 2.38, 46.91], [-4.81, 2.39, 46.91], [-8.01, 2.38, 46.91], [-6.44, 1.41, 46.02], [-9.59, 1.41, 46.02], [-3.21, 1.4, 45.98], [-8.01, 3.78, 45.38], [-1.62, 3.81, 45.38], [-4.79, 3.8, 45.37], [-6.4, 0.0, 44.46], [-0.01, 0.0, 44.45], [-3.21, 0.0, 44.45], [-4.79, 0.91, 43.5], [-1.63, 0.94, 43.52], [-8.02, 0.95, 43.48], [-3.21, 3.33, 42.96], [-9.59, 3.29, 42.94], [-6.43, 3.32, 42.92], [-1.59, 2.38, 41.99], [-4.82, 2.38, 41.99], [-8.01, 2.38, 41.99], [-6.43, 1.47, 41.04], [-9.6, 1.44, 41.06], [-3.2, 1.43, 41.02], [-8.01, 3.81, 40.49], [-1.62, 3.84, 40.48], [-4.79, 3.82, 40.46], [-6.4, 0.0, 39.53], [-0.01, 0.0, 39.52], [-3.21, 0.0, 39.53], [-4.79, 0.91, 38.57], [-1.63, 0.94, 38.59], [-8.02, 0.95, 38.56], [-3.21, 3.33, 38.03], [-9.59, 3.29, 38.01], [-6.43, 3.32, 38.0], [-1.59, 2.38, 37.06], [-4.82, 2.38, 37.07], [-8.01, 2.38, 37.06], [-6.43, 1.47, 36.11], [-9.6, 1.44, 36.13], [-3.2, 1.43, 36.1], [-8.01, 3.81, 35.57], [-1.62, 3.84, 35.55], [-4.79, 3.82, 35.53], [-6.4, 0.0, 34.6], [-0.01, 0.0, 34.6], [-3.21, 0.0, 34.6], [-4.79, 0.91, 33.65], [-1.63, 0.94, 33.67], [-8.02, 0.95, 33.63], [-3.21, 3.33, 33.1], [-9.59, 3.29, 33.09], [-6.43, 3.32, 33.07], [-1.59, 2.38, 32.14], [-4.82, 2.38, 32.14], [-8.01, 2.38, 32.14], [-6.43, 1.44, 31.21], [-9.6, 1.44, 31.21], [-3.2, 1.41, 31.2], [-8.01, 3.79, 30.63], [-1.62, 3.81, 30.6], [-4.79, 3.8, 30.6], [-6.41, 0.01, 29.68], [-0.0, 0.01, 29.68], [-3.2, 4.74, 29.69], [-4.77, 0.93, 28.76], [-1.64, 0.93, 28.76], [-8.01, 0.99, 28.74], [-3.2, 3.32, 28.13], [-9.59, 3.32, 28.16], [-6.44, 3.33, 28.16], [-1.56, 2.36, 27.24], [-4.85, 2.36, 27.24], [-8.01, 2.41, 27.15], [-6.41, 1.43, 26.3], [-9.61, 1.43, 26.3], [-3.21, 1.4, 26.26]], "largest_force_eV_per_A": 0.01}, "run_times": ["structure search with the learned potential PET-MAD and D3 (162 atoms): 573 s on 16 vCPUs (AMD EPYC).", "r²SCAN+rVV10 potentials and edges of a bulk crystal in our DFT code, 2 runs (6 to 18 atoms): 6 s each on 16 vCPUs (AMD EPYC, Intel Xeon).", "HSE06 band edges of a bulk crystal in our DFT code, 2 runs (6 to 18 atoms): 5 to 12 s each on 16 vCPUs (AMD EPYC).", "r²SCAN+rVV10 relaxation of a slab in our DFT code, 3 runs (72 to 162 atoms): 107 to 577 s each on 16 vCPUs (AMD EPYC, Intel Xeon).", "r²SCAN+rVV10 single point of a slab in our DFT code, 3 runs (72 to 162 atoms): 32 to 204 s each on 16 vCPUs (AMD EPYC)."]}